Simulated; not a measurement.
{"formula": "LaY15O24", "space_group": "C2", "property": "band gap", "method": {"name": "HSE06, without phonons or spin–orbit coupling, but for the values that name the coupling", "program": "dft"}, "notes": ["HSE06's band edges were sought on its k-mesh, at points where the ground state's bands lie at or near their edges, and where its own levels pointed to a narrower gap. So a place that symmetry doesn't fix is usually taken from those bands, and is only rough.", "Coordinates of k are in the reciprocal axes of the conventional cell."], "values": {"band_gap_eV": 5.52, "gap_type": "indirect", "valence_top_at": "near k = (0, 0.57, 0)", "conduction_bottom_at": "Γ", "least_direct_gap_eV": 5.57, "least_direct_gap_at": "Γ", "band_gap_with_spin_orbit_eV": 5.51}, "structure": {"cell": {"a": 15.03, "b": 10.663, "c": 10.654, "beta": 134.82}, "sites": [["La", "2a", 0, 0.0006, 0], ["Y", "2a", 0, 0.5058, 0], ["Y", "2b", 0, 0.4396, 0.5], ["Y", "2b", 0, 0.9404, 0.5], ["Y", "4c", 0.0324, 0.7202, 0.2847], ["Y", "4c", 0.0342, 0.2244, 0.7833], ["Y", "4c", 0.2473, 0.2197, 0.745], ["Y", "4c", 0.2476, 0.4712, 0.5282], ["Y", "4c", 0.2491, 0.4733, 0.033], ["Y", "4c", 0.2486, 0.7244, 0.7482], ["O", "4c", 0.1087, 0.0923, 0.7068], ["O", "4c", 0.1094, 0.3534, 0.0115], ["O", "4c", 0.1092, 0.5925, 0.5117], ["O", "4c", 0.1159, 0.8459, 0.2209], ["O", "4c", 0.117, 0.3217, 0.4773], ["O", "4c", 0.1201, 0.6255, 0.981], ["O", "4c", 0.1195, 0.8224, 0.7605], ["O", "4c", 0.1243, 0.1264, 0.2712], ["O", "4c", 0.1506, 0.5792, 0.2806], ["O", "4c", 0.151, 0.8633, 0.5222], ["O", "4c", 0.1537, 0.3634, 0.7831], ["O", "4c", 0.158, 0.0887, 0.0239]], "relaxed_in": "r²SCAN", "starting_structure": "a guess, made by putting other elements into another crystal's structure, and relaxing or resizing it with learned potentials"}, "ground_state": {"method": "r²SCAN", "program": "dft", "energy_above_hull_meV_per_atom": 7, "band_gap_eV": 4.52, "magnetic_order": "none"}, "notes_on_the_results": {"notes": ["The gap with spin–orbit coupling is HSE06's, less the 0.01 eV that the coupling takes from the gap in r²SCAN on this structure."], "on_the_method": {"known_error": "In our tests on crystals other than halides to which it gave 4 to 6 eV, HSE06 missed 14 measured band gaps by 0.4 eV on average, nearly always too narrow, and 28 edges of absorption by as much, either way."}}, "run_times": {"this_property": ["HSE06 single point with band energies (40 atoms, 2×2×2 k-mesh, bands at 2 k-points): 49 s on 16 vCPUs (AMD EPYC).", "r²SCAN+SOC single point with band energies (40 atoms, 24 k-points, with a search for the band edges over many further k-points): 3.6 min on 16 vCPUs (AMD EPYC).", "Together these used 71 vCPU-minutes.", "Of these, the runs added for a study of the band edges with spin–orbit coupling (methods run: r²SCAN+SOC) used 58 vCPU-minutes.", "A calculation may also rest on runs that weren't added for it."]}}